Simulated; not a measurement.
{"material": "Pnnm In₄Se₃(100) on I-42d AgAlS₂(110)", "family": "junctions of semiconductors and insulators", "design": {"substrate": "AgAlS2", "film": "In4Se3", "fit": 1}, "method": "One abrupt interface between two stoichiometric slabs in vacuum, at 0 K, with the film strained to the substrate. Indices are on the axes of each space group's standard setting. Each crystal was relaxed beforehand in r²SCAN+rVV10 in VASP. The learned potential PET-MAD ranked its faces and endings, and with D3 chose the arrangement, and but for magnetic metals and some other magnets set the film's thinning and inner displacements and each slab's far face, which DFT holds as they are. r²SCAN+rVV10 in our DFT code (PAW, 480 eV, dipole correction) relaxed up to 6 Å on each side of the interface, and the same atoms of each slab alone, for up to three pairs of endings. The values are those of the pair with the highest work of separation less the cost of its two cuts, which is the potential's less what the bare slabs gain in DFT. Band edges are those of the unstrained bulk crystals in HSE06, plus any spin–orbit shift from r²SCAN in VASP, lined up by the atoms' potentials in each slab's middle, and followed to the interface along any field there.", "check_against_measurements": {"summary": "The valence offsets were compared with published measurements on 103 pairs, whatever face was measured, and the conduction offsets on 40, many of them derived from measured gaps. They were 0.91 and 0.93 eV off (root mean square). Half of the valence offsets were within 0.38 eV, but 19 missed by over 1 eV, and the worst by 3.9 eV. Sorted afterwards, those with a face that is said to be made neutral by a partly filled plane, or with a warning of a field, did no better than predicting no change, and those with a gap of over 6 eV were about 1.2 eV off. The work and the dipole are unchecked. About a fifth of the library was added after this comparison: most of its magnets, ordered alloys and semimetals, every crystal of over 24 atoms, and those with Pr, Nd or a noble gas.", "properties": {"valence offset": {"bar": "missed, with a mean error in a change of 0.92 eV, against a bar of 0.35 and 1.76 for predicting no change", "least_change_taken_as_resolved": "0.95 eV"}, "conduction offset": {"bar": "missed, with a mean error in a change of 0.70 eV, against a bar of 0.35 and 1.42 for predicting no change", "least_change_taken_as_resolved": "0.95 eV"}}}, "known_limit": "Our DFT code often warns that a k-mesh, which is shifted off Γ, lacks the crystal's symmetry. For 107 bulk crystals with that warning, the HSE06 gaps were within 0.1 eV of VASP's. Its effect on the slabs is untested.", "warnings": ["Only those faces of In₄Se₃ that have small cells were tried, so it may have one of lower energy.", "Nothing tests how far the two crystals would react in time, or whether this interface could be grown. Other faces, endings or oxygen contents can give very different values."], "substrate": {"formula": "AgAlS2", "space_group": "I-42d", "lattice_lengths_A": [5.707, 5.707, 10.278], "face": "(110)", "cells_in_the_ending": 1, "outer_planes_before_relaxing": "AgAlS, S at 0.4 Å, AgAlS at 2.1 Å, S at 2.4 Å", "on_the_relaxed_bare_face": "each element's outermost atom lies at a depth of 0.0 Å for S, 1.0 Å for Ag and 1.0 Å for Al", "hse06_gap_eV": 3.19, "r2scan_rvv10_gap_without_spin_orbit_coupling_eV": 2.51, "spin_orbit_coupling_included": true, "bare_ionisation_energy_eV": 6.93, "bare_electron_affinity_eV": 3.73}, "film": {"formula": "In4Se3", "space_group": "Pnnm", "lattice_lengths_A": [12.372, 15.444, 4.085], "face": "(100)", "cells_in_the_ending": 1, "outer_planes_before_relaxing": "In₂Se₃, In at 0.7 Å, In at 1.7 Å, In at 2.3 Å", "on_the_relaxed_bare_face": "each element's outermost atom lies at a depth of 0.0 Å for Se and 1.1 Å for In", "note": "The lattice lengths are the unstrained crystal's, and the bare levels the strained film's.", "hse06_gap_eV": 0.62, "r2scan_rvv10_gap_without_spin_orbit_coupling_eV": 0.45, "spin_orbit_coupling_included": true, "bare_ionisation_energy_eV": 5.55, "bare_electron_affinity_eV": 4.93}, "fit": "2 cells of In₄Se₃(100) on 3 of AgAlS₂(110), with [001] along [1-10], in 124.4 Å² and 220 atoms; the film is strained by −0.2% and −1.2% in the plane and +0.6% along its normal", "values": {"valence_offset_eV": 1.38, "conduction_offset_eV": -1.19, "work_of_separation_J_per_m2": 1.06, "shortest_distance_across_A": 2.41, "interface_dipole_eV": 0.0, "alignment": "straddling (type I), with the lower conduction edge in In₄Se₃ and the higher valence edge in In₄Se₃"}, "standard_errors": {}, "definitions": {"valence_offset_eV": "The film's valence edge less the substrate's.", "conduction_offset_eV": "The film's conduction edge less the substrate's.", "work_of_separation_J_per_m2": "The energy to part the interface into two relaxed slabs, with the film still strained.", "shortest_distance_across_A": "The shortest distance between an atom of the substrate and one of the film.", "interface_dipole_eV": "How far joining raises the film's levels against the substrate's, from where a common vacuum level puts them."}, "search": ["the learned potential PET-MAD, with D3's dispersion, relaxed 96 placings of 3 pairs of endings, and has a work of separation of 1.06 J/m² for this one", "AgAlS₂ ends, before relaxing and in one cell of its face, in AgAlS, S at 0.4 Å, AgAlS at 2.1 Å, S at 2.4 Å", "In₄Se₃ ends, before relaxing and in one cell of its face, in In₂Se₃, In at 0.7 Å, In at 1.7 Å, In at 2.3 Å"], "other_endings": ["in the same DFT with In₄Se₃ ending in In, In at 1.0 Å, In₂Se₃ at 1.5 Å, which ranks 0.49 J/m² behind: valence offset +1.20 eV, conduction offset −1.37 eV, dipole −0.91 eV and work of separation 0.55 J/m², with a bare ionisation energy of 4.81 eV for In₄Se₃ and In–S nearest across (its joined cell's furthest atom, of In, moved 0.86 Å)", "in the same DFT with In₄Se₃ ending in In, In at 1.6 Å, In₂Se₃ at 2.2 Å, which ranks 0.51 J/m² behind: valence offset +1.27 eV, conduction offset −1.30 eV, dipole −1.07 eV and work of separation 0.52 J/m², with a bare ionisation energy of 4.59 eV for In₄Se₃ and In–S nearest across (its joined cell's furthest atom, of In, moved 1.88 Å; less sure, for a rearranged joined cell and a rearranged bare slab)"], "bonding": "shortest distance across 2.41 Å (Se–Al, the film's atom first); contacts within 1.17 times their covalent radii and 0.7 Å of both atoms' shortest: Se–Al 2.4 per nm² at 2.41–2.44 Å, In–S 4.0 per nm² at 2.50–2.69 Å, Se–Ag 2.4 per nm² at 2.60–2.65 Å", "structure": {"cell_A": [[4.985, 6.348, 0.0], [-14.617, 6.348, 0.0], [0.0, 0.0, 56.0]], "symbols": "S Ag Al S S Ag Al S S Ag Al S S Ag Al S S Ag Al S S Ag Al S S Ag Al S S Ag Al S S Ag Al S S Ag Al S S Ag Al S S Ag Al S S Ag Al S S Ag Al S S Ag Al S S Ag Al S S Ag Al S S Ag Al S S Ag Al S S Ag Al S S Ag Al S S Ag Al S S Ag Al S S Ag Al S S Ag Al S S Ag Al S S Ag Al S In Se Se In Se In In In In Se In Se Se In In Se Se In Se In In In In Se In Se Se In In Se Se In Se In In In In Se In Se Se In In Se Se In Se In In In In Se In Se Se In In Se Se In Se In In In In Se In Se Se In In Se Se In Se In In In In Se In Se Se In In Se Se In Se In In In In Se In Se Se In In Se Se In Se In In In In Se In Se Se In", "substrate_atoms": 108, "positions_from_the_learned_potential_A": [[-8.43, 3.83, 7.05], [-7.83, 5.99, 8.03], [-5.12, 9.35, 8.09], [-5.63, 7.22, 7.71], [-6.56, 10.39, 9.43], [-9.1, 9.62, 9.35], [-11.34, 6.29, 9.57], [-2.69, 7.07, 9.82], [-5.92, 6.97, 11.43], [-5.58, 9.49, 11.62], [-8.08, 6.35, 11.61], [-8.19, 4.1, 11.75], [-2.45, 7.28, 13.44], [-11.35, 6.35, 13.62], [-2.32, 9.52, 13.62], [-6.71, 10.18, 13.8], [-8.43, 3.83, 15.46], [-8.08, 6.35, 15.64], [-5.59, 9.52, 15.64], [-5.72, 7.28, 15.82], [-6.49, 10.46, 17.48], [-8.86, 9.52, 17.66], [-11.35, 6.35, 17.66], [-2.67, 7.0, 17.84], [-5.95, 7.02, 19.48], [-5.62, 9.54, 19.69], [-8.08, 6.35, 19.67], [-8.23, 4.11, 19.88], [-2.43, 7.27, 21.51], [-4.75, 6.31, 21.57], [-8.86, 9.53, 21.71], [-6.73, 10.23, 21.9], [-8.45, 3.81, 23.56], [-8.17, 6.37, 23.71], [-5.65, 9.42, 23.69], [-5.74, 7.21, 23.7], [-9.98, 10.18, 7.05], [-9.38, 12.34, 8.03], [-11.65, 9.35, 8.09], [-12.16, 7.22, 7.71], [1.52, 4.04, 9.43], [-1.02, 3.28, 9.35], [1.73, 6.29, 9.57], [-9.23, 7.07, 9.82], [-12.46, 6.97, 11.43], [-12.11, 9.49, 11.62], [-14.61, 6.35, 11.61], [-9.74, 10.44, 11.75], [-8.98, 7.28, 13.44], [1.72, 6.35, 13.62], [-8.86, 9.52, 13.62], [1.37, 3.83, 13.8], [-9.98, 10.18, 15.46], [0.0, 0.0, 15.64], [2.49, 3.17, 15.64], [-12.25, 7.28, 15.82], [1.59, 4.11, 17.48], [-0.77, 3.17, 17.66], [1.72, 6.35, 17.66], [-9.2, 7.0, 17.84], [-12.5, 7.04, 19.46], [2.44, 3.22, 19.74], [-0.01, 0.01, 19.68], [-9.78, 10.45, 19.88], [-8.97, 7.29, 21.51], [-11.32, 6.39, 21.56], [-0.76, 3.17, 21.75], [1.37, 3.86, 21.98], [-10.0, 10.16, 23.6], [-0.07, 0.05, 23.83], [-12.18, 9.41, 23.81], [-12.25, 7.19, 23.74], [-1.9, 3.83, 7.05], [-1.3, 5.99, 8.03], [-3.57, 3.0, 8.09], [0.91, 7.22, 7.71], [-5.01, 4.04, 9.43], [-2.57, 9.62, 9.35], [-4.81, 6.29, 9.57], [-1.15, 0.72, 9.82], [0.61, 6.97, 11.43], [-4.03, 3.14, 11.62], [-1.54, 6.35, 11.61], [-1.66, 4.1, 11.75], [-0.9, 0.93, 13.44], [-4.82, 6.35, 13.62], [-0.77, 3.17, 13.62], [-5.16, 3.83, 13.8], [-1.89, 3.83, 15.46], [-1.55, 6.35, 15.64], [-4.04, 3.17, 15.64], [0.82, 7.28, 15.82], [-4.94, 4.11, 17.48], [-2.32, 9.52, 17.66], [-4.82, 6.35, 17.66], [-1.12, 0.65, 17.84], [0.6, 7.01, 19.49], [-4.01, 3.18, 19.66], [-1.54, 6.34, 19.67], [-1.65, 4.09, 19.88], [-0.87, 0.93, 21.55], [1.75, 6.37, 21.63], [-2.3, 9.5, 21.68], [-5.17, 3.84, 21.86], [-1.92, 3.8, 23.57], [-1.49, 6.33, 23.67], [-4.05, 3.02, 23.64], [0.89, 7.18, 23.84], [-11.74, 9.21, 47.8], [-1.48, 3.74, 48.43], [-12.08, 6.92, 48.95], [-1.55, 6.35, 47.86], [-5.69, 7.07, 48.41], [-5.99, 10.77, 47.62], [-3.67, 8.04, 47.04], [0.86, 4.45, 46.64], [-11.0, 8.64, 44.99], [0.75, 1.98, 44.76], [-0.74, 5.73, 44.7], [-7.36, 8.38, 44.63], [-3.32, 5.19, 44.52], [-4.68, 8.83, 44.54], [0.12, 2.48, 42.31], [-10.66, 8.38, 42.25], [-0.03, 5.18, 42.19], [-8.1, 8.93, 42.1], [-3.96, 8.26, 42.02], [-3.33, 5.16, 41.6], [-6.24, 7.51, 40.62], [-13.28, 7.9, 39.98], [-1.59, 3.86, 38.98], [1.54, 3.95, 38.57], [-11.44, 6.45, 38.51], [-2.4, 7.04, 38.41], [-6.38, 10.17, 38.36], [-5.05, 6.56, 38.28], [2.27, 3.39, 36.09], [-1.56, 3.83, 36.03], [-12.2, 7.04, 35.97], [-1.64, 6.45, 35.87], [-5.77, 7.12, 35.8], [-6.39, 10.22, 35.4], [-3.48, 7.89, 34.39], [1.06, 4.32, 33.75], [-10.64, 8.35, 32.78], [0.85, 1.92, 32.35], [-0.79, 5.76, 32.29], [-7.34, 8.35, 32.19], [-3.36, 5.22, 32.12], [-4.7, 8.82, 32.06], [0.13, 2.5, 29.87], [-10.66, 8.38, 29.81], [-0.05, 5.18, 29.74], [-8.1, 8.94, 29.66], [-3.94, 8.24, 29.6], [-3.29, 5.18, 29.19], [-6.25, 7.47, 28.26], [-13.37, 7.83, 27.55], [-1.5, 3.8, 26.47], [1.63, 3.86, 25.95], [-11.47, 6.52, 26.05], [-2.39, 6.99, 26.07], [-6.41, 10.18, 25.84], [-4.96, 6.55, 26.0], [-9.25, 12.38, 47.8], [1.01, 6.91, 48.43], [-9.59, 10.09, 48.95], [-4.04, 3.18, 47.86], [-8.18, 3.89, 48.41], [-8.49, 7.6, 47.62], [-6.16, 4.87, 47.04], [-1.63, 1.28, 46.64], [-8.51, 11.82, 44.99], [3.25, 5.16, 44.76], [-3.24, 2.56, 44.7], [-9.85, 5.2, 44.63], [-0.82, 8.36, 44.52], [-7.17, 5.65, 44.54], [2.62, 5.66, 42.31], [-8.17, 11.55, 42.25], [-2.52, 2.0, 42.19], [-10.59, 5.76, 42.1], [-6.45, 5.09, 42.02], [-0.83, 8.34, 41.6], [-8.73, 4.33, 40.62], [-10.79, 11.07, 39.98], [0.91, 7.03, 38.98], [-0.95, 0.78, 38.57], [-8.95, 9.62, 38.51], [-4.89, 3.86, 38.41], [-8.87, 7.0, 38.36], [-7.54, 3.39, 38.28], [-0.23, 0.21, 36.09], [0.93, 7.0, 36.03], [-9.71, 10.21, 35.97], [-4.13, 3.28, 35.87], [-8.26, 3.95, 35.8], [-8.88, 7.04, 35.4], [-5.97, 4.71, 34.39], [-1.43, 1.15, 33.75], [-8.15, 11.52, 32.78], [3.34, 5.09, 32.35], [-3.28, 2.59, 32.29], [-9.83, 5.17, 32.19], [-0.87, 8.39, 32.12], [-7.19, 5.65, 32.06], [2.61, 5.64, 29.86], [-8.19, 11.57, 29.79], [-2.52, 1.99, 29.75], [-10.6, 5.76, 29.65], [-6.46, 5.07, 29.59], [-0.76, 8.3, 29.16], [-8.73, 4.32, 28.22], [-10.79, 11.14, 27.49], [0.98, 6.96, 26.52], [-0.98, 0.79, 26.17], [-9.02, 9.58, 26.02], [-4.89, 3.87, 25.76], [-8.9, 6.98, 26.14], [-2.5, 9.59, 25.97]], "relaxed_positions_A": [[-8.43, 3.83, 7.05], [-7.83, 5.99, 8.03], [-5.12, 9.35, 8.09], [-5.63, 7.22, 7.71], [-6.56, 10.39, 9.43], [-9.1, 9.62, 9.35], [-11.34, 6.29, 9.57], [-2.69, 7.07, 9.82], [-5.92, 6.97, 11.43], [-5.58, 9.49, 11.62], [-8.08, 6.35, 11.61], [-8.19, 4.1, 11.75], [-2.45, 7.28, 13.44], [-11.35, 6.35, 13.62], [-2.32, 9.52, 13.62], [-6.71, 10.18, 13.8], [-8.43, 3.83, 15.46], [-8.08, 6.35, 15.64], [-5.59, 9.52, 15.64], [-5.72, 7.28, 15.82], [-6.49, 10.46, 17.48], [-8.86, 9.52, 17.66], [-11.35, 6.35, 17.66], [-2.67, 7.0, 17.84], [-5.94, 7.02, 19.48], [-5.61, 9.54, 19.7], [-8.08, 6.35, 19.67], [-8.22, 4.11, 19.88], [-2.43, 7.27, 21.51], [-4.75, 6.32, 21.58], [-8.86, 9.53, 21.71], [-6.73, 10.23, 21.89], [-8.45, 3.8, 23.57], [-8.18, 6.36, 23.72], [-5.65, 9.41, 23.68], [-5.74, 7.2, 23.72], [-9.98, 10.18, 7.05], [-9.38, 12.34, 8.03], [-11.65, 9.35, 8.09], [-12.16, 7.22, 7.71], [1.52, 4.04, 9.43], [-1.02, 3.28, 9.35], [1.73, 6.29, 9.57], [-9.23, 7.07, 9.82], [-12.46, 6.97, 11.43], [-12.11, 9.49, 11.62], [-14.61, 6.35, 11.61], [-9.74, 10.44, 11.75], [-8.98, 7.28, 13.44], [1.72, 6.35, 13.62], [-8.86, 9.52, 13.62], [1.37, 3.83, 13.8], [-9.98, 10.18, 15.46], [0.0, 0.0, 15.64], [2.49, 3.17, 15.64], [-12.25, 7.28, 15.82], [1.59, 4.11, 17.48], [-0.77, 3.17, 17.66], [1.72, 6.35, 17.66], [-9.2, 7.0, 17.84], [-12.49, 7.05, 19.46], [2.44, 3.23, 19.74], [-0.01, 0.01, 19.69], [-9.77, 10.46, 19.87], [-8.96, 7.3, 21.51], [-11.31, 6.39, 21.57], [-0.76, 3.17, 21.75], [1.38, 3.86, 21.97], [-9.99, 10.15, 23.6], [-0.09, 0.05, 23.83], [-12.18, 9.4, 23.79], [-12.25, 7.18, 23.75], [-1.9, 3.83, 7.05], [-1.3, 5.99, 8.03], [-3.57, 3.0, 8.09], [0.91, 7.22, 7.71], [-5.01, 4.04, 9.43], [-2.57, 9.62, 9.35], [-4.81, 6.29, 9.57], [-1.15, 0.72, 9.82], [0.61, 6.97, 11.43], [-4.03, 3.14, 11.62], [-1.54, 6.35, 11.61], [-1.66, 4.1, 11.75], [-0.9, 0.93, 13.44], [-4.82, 6.35, 13.62], [-0.77, 3.17, 13.62], [-5.16, 3.83, 13.8], [-1.89, 3.83, 15.46], [-1.55, 6.35, 15.64], [-4.04, 3.17, 15.64], [0.82, 7.28, 15.82], [-4.94, 4.11, 17.48], [-2.32, 9.52, 17.66], [-4.82, 6.35, 17.66], [-1.12, 0.65, 17.84], [0.6, 7.01, 19.49], [-4.01, 3.19, 19.67], [-1.53, 6.34, 19.67], [-1.64, 4.1, 19.88], [-0.86, 0.93, 21.54], [1.75, 6.37, 21.65], [-2.3, 9.5, 21.69], [-5.16, 3.83, 21.86], [-1.91, 3.79, 23.59], [-1.47, 6.31, 23.66], [-4.05, 3.01, 23.64], [0.91, 7.18, 23.88], [-11.75, 9.21, 47.82], [-1.49, 3.74, 48.45], [-12.09, 6.92, 48.97], [-1.56, 6.35, 47.88], [-5.7, 7.07, 48.42], [-6.0, 10.77, 47.64], [-3.68, 8.04, 47.06], [0.85, 4.45, 46.66], [-11.01, 8.64, 45.01], [0.74, 1.99, 44.78], [-0.75, 5.73, 44.71], [-7.37, 8.38, 44.65], [-3.33, 5.19, 44.54], [-4.69, 8.83, 44.56], [0.11, 2.48, 42.33], [-10.67, 8.38, 42.27], [-0.04, 5.18, 42.2], [-8.11, 8.93, 42.11], [-3.97, 8.27, 42.04], [-3.34, 5.17, 41.62], [-6.25, 7.51, 40.64], [-13.29, 7.9, 39.99], [-1.6, 3.86, 39.0], [1.53, 3.96, 38.59], [-11.45, 6.45, 38.52], [-2.41, 7.04, 38.43], [-6.39, 10.17, 38.37], [-5.06, 6.57, 38.3], [2.26, 3.39, 36.11], [-1.57, 3.83, 36.04], [-12.21, 7.04, 35.99], [-1.65, 6.46, 35.89], [-5.78, 7.12, 35.82], [-6.4, 10.22, 35.41], [-3.49, 7.89, 34.41], [1.05, 4.33, 33.77], [-10.65, 8.35, 32.79], [0.84, 1.92, 32.36], [-0.8, 5.76, 32.3], [-7.35, 8.35, 32.21], [-3.37, 5.22, 32.14], [-4.71, 8.83, 32.08], [0.14, 2.5, 29.88], [-10.66, 8.39, 29.82], [-0.05, 5.18, 29.77], [-8.11, 8.95, 29.67], [-3.94, 8.25, 29.62], [-3.33, 5.17, 29.19], [-6.25, 7.47, 28.27], [-13.37, 7.86, 27.53], [-1.48, 3.82, 26.51], [1.63, 3.86, 25.92], [-11.46, 6.52, 26.05], [-2.38, 6.99, 26.06], [-6.41, 10.19, 25.83], [-4.95, 6.55, 26.01], [-9.26, 12.38, 47.82], [1.0, 6.92, 48.45], [-9.6, 10.09, 48.97], [-4.05, 3.18, 47.88], [-8.19, 3.89, 48.42], [-8.5, 7.6, 47.64], [-6.17, 4.87, 47.06], [-1.64, 1.28, 46.66], [-8.52, 11.82, 45.01], [3.24, 5.16, 44.78], [-3.25, 2.56, 44.71], [-9.86, 5.2, 44.65], [-0.83, 8.36, 44.54], [-7.18, 5.65, 44.56], [2.61, 5.66, 42.33], [-8.18, 11.56, 42.27], [-2.53, 2.01, 42.2], [-10.6, 5.76, 42.11], [-6.46, 5.09, 42.04], [-0.84, 8.34, 41.62], [-8.74, 4.34, 40.64], [-10.8, 11.07, 39.99], [0.9, 7.03, 39.0], [-0.96, 0.78, 38.59], [-8.96, 9.63, 38.52], [-4.9, 3.86, 38.43], [-8.88, 7.0, 38.37], [-7.55, 3.39, 38.3], [-0.24, 0.22, 36.11], [0.92, 7.0, 36.04], [-9.72, 10.21, 35.99], [-4.14, 3.28, 35.89], [-8.27, 3.95, 35.82], [-8.89, 7.04, 35.41], [-5.98, 4.72, 34.41], [-1.44, 1.15, 33.77], [-8.16, 11.52, 32.79], [3.33, 5.09, 32.36], [-3.29, 2.59, 32.3], [-9.84, 5.17, 32.21], [-0.88, 8.39, 32.14], [-7.2, 5.65, 32.08], [2.61, 5.63, 29.87], [-8.2, 11.58, 29.82], [-2.5, 1.98, 29.78], [-10.61, 5.77, 29.67], [-6.48, 5.09, 29.62], [-0.77, 8.33, 29.15], [-8.73, 4.32, 28.24], [-10.81, 11.16, 27.47], [0.97, 6.94, 26.56], [-1.0, 0.81, 26.15], [-9.02, 9.59, 26.02], [-4.89, 3.87, 25.76], [-8.89, 6.98, 26.14], [-2.49, 9.59, 25.98]], "largest_force_eV_per_A": 0.022}, "run_times": ["structure search with the learned potential PET-MAD and D3 (220 atoms): 791 s on 16 vCPUs (AMD EPYC).", "r²SCAN+rVV10 potentials and edges of a bulk crystal in our DFT code, 2 runs (8 to 28 atoms): 5 to 11 s each on 16 vCPUs (AMD EPYC).", "HSE06 band edges of a bulk crystal in our DFT code (8 atoms): 9 s on 16 vCPUs (AMD EPYC).", "HSE06 band edges of a bulk crystal in our DFT code (28 atoms): 13 s on 60 vCPUs (AMD EPYC).", "r²SCAN+rVV10 relaxation of a slab in our DFT code, 7 runs (108 to 220 atoms): 203 to 1,746 s each on 16 vCPUs (Intel Xeon).", "r²SCAN+rVV10 single point of a slab in our DFT code, 3 runs (220 atoms): 304 to 394 s each on 60 vCPUs (Intel Xeon).", "r²SCAN+rVV10 single point of a slab in our DFT code, 4 runs (108 to 112 atoms): 171 to 266 s each on 16 vCPUs (Intel Xeon)."]}